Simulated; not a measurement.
{"property": "local vibrational modes of a defect", "host": "cuprite Cu₂O", "formula": "Cu2O", "defect": "a vacancy of Cu paired with an interstitial H", "symbol": "v_Cu–H_i", "charge": "0", "space_group_of_the_host": "Pn-3m", "series": ["Local modes of an interstitial H paired with another defect, in cuprite Cu₂O", "Local modes of v_Cu–H_i in cuprite Cu₂O, by charge", "Local modes of v_Cu–H_i(0) across hosts"], "method": "Every value is calculated by DFT, and not measured, in the plane-wave PAW program VASP 6.6.1, and is in the meta-GGA r²SCAN unless it's under another method's name. The cell has 120 sites, on the lattice of r²SCAN in our DFT code, with one mean-value k-point, a cutoff of 500 eV and the PAW files Cu_GW, H_GW and O_GW_new. Each run began with a rough one in PBEsol. The form and spin that it starts from were the lowest at this charge in HSE06, in a search of many sites, shapes and spins in our DFT code, on an earlier build, in which this charge is stable for some Fermi levels. That leaves out states whose carrier spreads into the host's bands. Such a search misses a lower form in about 4% of cases. r²SCAN relaxed that start, and moved the light atom (H#1) by ±0.02 Å along three axes. The other force constants began as the perfect supercell's in r²SCAN, with guessed springs for new bonds. Those that a local mode needs were then calculated, by further moves along it, until at least 95% of it lay along calculated moves. That analysis is by our own code. To compare methods, the GGAs PBEsol and RPBE were each set to relax the defect in that cell, and to move it there along the highest of those modes, up to three (only the highest of a degenerate set), allowing for a small change in their shape. All keep that one lattice. Each method's own would change its values. A stretch's anharmonic levels solve Schrödinger's equation on r²SCAN's curve along that mode alone. That leaves out its coupling to bends, rotation and the neighbours' own motion, which matters most for H between two atoms or in a strong hydrogen bond. There is no dispersion term, spin–orbit coupling, temperature or zero-point expansion of the lattice.", "lab_check": "For modes of H, r²SCAN passed a check against 43 measured lines, mostly stretches, in Si, Ge, III–V and II–VI compounds and oxides. Taking the anharmonic fundamental where one is given, it was 3.3% off on average and 12% at worst, and its changes between defects in one host were 15% off, with the right sign in all 61 that were over 3%. Ten of those stretches have only a harmonic value, which was 5% too high on average. With the same anharmonic shifts, HSE06 was about 4% off (mostly too high), PBEsol 6% (mostly too low) and RPBE 3%. Over both H and heavier atoms, 45 isotope shifts were 4.6% off. Most of the measured lines were read in abstracts, reviews and tables, and no mode in a gap of the host's bands was among them.", "known_error": "Most defects' modes in such crystals differ by under 3% between this cell and a smaller one. But among those for which the smaller was given up, as here, they differed by up to 15%, and no cell larger than this one was tried. Harder PAW files at 950 eV changed 115 defects' modes by 0.5% on average and 7% at most. Moving every atom changed three defects' by at most 0.2%. A mode near a band's edge can count as local in one cell and not in another, and one can be missed if it's weakly localised, above all in a gap, or if it lies mostly on a displaced neighbour. Under 1,000 cm⁻¹ HSE06's values, which come from its forces, are now and then rough. ", "definitions": "A local mode here lies outside the perfect crystal's phonon bands (over 1% above their top, or in a gap and 2.5% clear of them), and has at least 30% of its kinetic energy on the light atoms and their neighbours. The defect's other atoms may have modes of their own, which are given apart, and only where they were calculated and lie over 2% above the bands. The point group is that of the atoms within about 3 Å of the defect, to 0.05 Å. Modes that it makes degenerate are given as one, at their mean, since the cell's shape and its k-points can split them, and can lower the point group too. Wavenumbers are harmonic unless they're called anharmonic, and are for each element's commonest isotope. Whether a mode shows in infrared absorption or Raman scattering isn't calculated. A light atom's force constants and own wavenumbers are with every other atom held, along its three principal axes, and aren't lines of a spectrum. Its quartiles are those of the wavenumbers among which its kinetic energy along that axis is shared once all atoms move. Inside the host's bands these are rough, since they rest mostly on the perfect crystal's force constants, and are no sharp lines. A small v is a vacancy.", "notes": ["A smaller cell, of 72 sites, was tried first and given up. A light atom's bond came out 1.5% off the search's.", "In a cell of 72 sites with one k-point the highest compared wavenumber moved by +14%, so the methods aren't compared there, and HSE06 wasn't run.", "Its values may then still depend on the cell's size and the k-points.", "RPBE has no value for a mode that may mix strongly with others in that method, or that it found unstable."], "structure_in_r²SCAN": {"shape": "One H lies between the sites, with 1 O at 1.03 Å.", "point_group": "C3v", "atoms_Å": {"H#1": "0.000 0.000 0.000", "O#2": "0.594 -0.594 0.596", "O#3": "-0.902 0.907 -0.913", "O#4": "2.929 1.167 2.933", "O#5": "2.923 -2.935 -1.164", "O#6": "-1.149 -2.935 2.943"}, "largest_force_left_eV/Å": 0.009}, "electrons_in_r²SCAN": {"net_spin_μB": 0, "least_gap_within_one_spin_at_the_k_point_eV": 1.02, "energies_of_other_net_spins_above_it_unrelaxed_eV": {"2 μB": 0.99}}, "top_of_the_host's_phonon_bands_in_r²SCAN": "648 cm⁻¹, from the force constants of a perfect cell of 120 sites. Those lack the long-range field of the longest longitudinal optical waves, which may lie higher, or in a gap. Without that field a gap among the optical bands can also close, and a mode in it then isn't listed.", "local_modes": [{"r²SCAN_wavenumber_cm⁻¹": 2469, "degeneracy": 1, "lies": "281% above the host's phonon bands", "motion": "It mainly stretches O#2–H#1.", "shares_of_its_kinetic_energy": {"H#1": 0.92, "O#2": 0.08}, "moves_for_a_longest_of_1": {"H#1": "-0.58 0.58 -0.58", "O#2": "0.04 -0.04 0.04"}, "changes_of_bonds_with_those_moves": {"H#1–O#2": 1.07}, "direction_of_H#1's_move": "0° from a ⟨111⟩ direction", "isotopes_in_r²SCAN": [{"change": "D in place of H at H#1", "wavenumber_cm⁻¹": 1817, "shift_cm⁻¹": -651.7, "ratio_of_H's_to_D's": 1.359}, {"change": "¹⁸O in place of ¹⁶O at O#2", "wavenumber_cm⁻¹": 2458, "shift_cm⁻¹": -10.7}], "anharmonic_in_r²SCAN": {"fundamental_cm⁻¹": "not found, as the curve doesn't confine it", "change_in_O#2–H#1_in_Å_and_energy_in_eV": ["-0.305 3.033", "-0.152 0.432", "0.000 0.000", "0.152 0.132", "0.305 0.238", "0.457 0.175", "0.610 0.113", "0.762 0.598"], "notes": ["The curve turns down again within its points, towards a second well."]}, "by_method_cm⁻¹": {"r²SCAN": 2469, "PBEsol": 2022, "RPBE": 1500}, "methods'_range_as_%_of_their_mean": 48.5}, {"r²SCAN_wavenumber_cm⁻¹": 1153, "degeneracy": 2, "split_in_this_cell_into_cm⁻¹": [1153, 1153], "lies": "78% above the host's phonon bands", "motion": "H#1 moves across its bond to O#2: a bend, or wag.", "shares_of_its_kinetic_energy": {"H#1": 0.96, "O#2": 0.04}, "isotopes_in_r²SCAN": [{"change": "D in place of H at H#1", "wavenumber_cm⁻¹": 837, "shift_cm⁻¹": -316.6, "ratio_of_H's_to_D's": 1.379}], "by_method_cm⁻¹": {"r²SCAN": 1153, "PBEsol": 1169, "RPBE": 1219}, "methods'_range_as_%_of_their_mean": 5.6}, {"r²SCAN_wavenumber_cm⁻¹": 487, "degeneracy": 1, "lies": "in the gap between the host's phonon bands, from 361 to 526 cm⁻¹", "motion": "It's mostly a motion of other atoms, with under a tenth of its kinetic energy on H#1.", "shares_of_its_kinetic_energy": {"O#3": 0.39, "O#2": 0.29, "O#5": 0.05, "O#4": 0.04, "H#1": 0.03}, "moves_for_a_longest_of_1": {"H#1": "-0.75 0.48 -0.46", "O#2": "-0.66 0.27 -0.24", "O#3": "0.47 -0.53 0.51", "O#4": "0.19 0.17 0.16", "O#5": "0.19 -0.17 -0.18", "O#6": "0.00 -0.07 0.07"}, "changes_of_bonds_with_those_moves": {"H#1–O#2": 0.3}, "isotopes_in_r²SCAN": [{"change": "D in place of H at H#1", "wavenumber_cm⁻¹": 480, "shift_cm⁻¹": -6.6, "ratio_of_H's_to_D's": 1.014}], "by_method_cm⁻¹": {"r²SCAN": 487, "PBEsol": 477}, "methods'_range_as_%_of_their_mean": 2.0}, {"r²SCAN_wavenumber_cm⁻¹": 483, "degeneracy": 2, "split_in_this_cell_into_cm⁻¹": [484, 482], "lies": "in the gap between the host's phonon bands, from 361 to 526 cm⁻¹", "motion": "It's mostly a motion of other atoms, with under a tenth of its kinetic energy on H#1.", "shares_of_its_kinetic_energy": {"O#2": 0.61, "O#6": 0.08, "O#4": 0.06, "O#5": 0.06, "O#3": 0.03, "H#1": 0.03}, "isotopes_in_r²SCAN": [{"change": "D in place of H at H#1", "wavenumber_cm⁻¹": 475, "shift_cm⁻¹": -7.5, "ratio_of_H's_to_D's": 1.016}]}, {"r²SCAN_wavenumber_cm⁻¹": 453, "degeneracy": 1, "lies": "in the gap between the host's phonon bands, from 361 to 526 cm⁻¹", "motion": "It's mostly a motion of other atoms, with under a tenth of its kinetic energy on H#1.", "shares_of_its_kinetic_energy": {"O#2": 0.4, "O#3": 0.26, "H#1": 0.02}, "moves_for_a_longest_of_1": {"H#1": "0.53 -0.56 0.59", "O#2": "0.56 -0.57 0.60", "O#3": "0.46 -0.47 0.47", "O#4": "-0.13 -0.08 -0.14", "O#5": "-0.13 0.13 0.07", "O#6": "0.08 0.14 -0.14"}, "isotopes_in_r²SCAN": [{"change": "D in place of H at H#1", "wavenumber_cm⁻¹": 446, "shift_cm⁻¹": -6.5, "ratio_of_H's_to_D's": 1.015}]}], "light_atoms_in_r²SCAN": [{"atom": "H#1", "neighbours_Å": {"O#2": 1.03}, "nearest_N_O_or_F_that_it_faces": "O#3, at 1.57 Å from it and 2.60 Å from O#2, with an angle of 180° at the H", "principal_axes": [{"axis": "-0.58 0.57 -0.58", "force_constant_eV/Å²": 20.8, "own_wavenumber_cm⁻¹": 2371, "quartiles_cm⁻¹": [2470, 2470, 2470]}, {"axis": "-0.43 0.39 0.82", "force_constant_eV/Å²": 4.76, "own_wavenumber_cm⁻¹": 1133, "quartiles_cm⁻¹": [1150, 1150, 1150]}, {"axis": "0.69 0.72 0.02", "force_constant_eV/Å²": 4.75, "own_wavenumber_cm⁻¹": 1132, "quartiles_cm⁻¹": [1150, 1150, 1150]}], "harmonic_zero_point_energy_saved_by_D_meV": 82}], "bonds_by_method_Å": {"H#1–O#2": {"r²SCAN": 1.03, "PBEsol": 1.068, "RPBE": 1.093}, "H#1···O#3": {"r²SCAN": 1.572, "PBEsol": 1.497, "RPBE": 1.348}}, "host_crystal": {"primitive_cell_Å": ["4.2470 0.0000 0.0000", "0.0000 4.2470 0.0000", "0.0000 0.0000 4.2470"], "supercell_matrices": {"120 sites": [[-2, 1, 2], [2, -2, 1], [2, 1, 2]]}}, "run_times": ["r²SCAN relaxation, force constants and local modes, in VASP, in the small cell (72 atoms): 5,560 s on 16 vCPUs (AMD EPYC).", "r²SCAN relaxation, force constants and local modes, in VASP, in the main cell (120 atoms): 11,448 s on 32 vCPUs (AMD EPYC).", "r²SCAN relaxation and displacements, in VASP, in the small cell (72 atoms): 2,229 s on 16 vCPUs (AMD EPYC).", "PBEsol relaxation and displacements, in VASP, in the main cell (120 atoms): 1,669 s on 32 vCPUs (Intel Xeon).", "RPBE relaxation and displacements, in VASP, in the main cell (120 atoms): 1,624 s on 32 vCPUs (AMD EPYC).", "r²SCAN single point at another spin, in VASP, in the main cell (120 atoms): 366 s on 32 vCPUs (Intel Xeon)."]}